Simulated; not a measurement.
{"property": "nucleation of a metal on a surface: a small cluster, flat against heaped", "metal": "Sb", "atoms": 3, "substrate": "bare ZrN(100)", "series": ["Sb clusters on bare ZrN(100), by the number of atoms", "Clusters of 3 atoms on bare ZrN(100), by the metal", "Clusters of 3 Sb atoms, by the substrate"], "slab": "The slab was cut from the bulk crystal, with 4 atomic layers. The lowest 2 are held at the bulk's places. Its cell has 104 atoms. ", "method": "Plane-wave PAW DFT, with a dipole correction, a 3×3 k-mesh and 0.15 eV of Gaussian smearing, from which the energies are extrapolated to none. r²SCAN+rVV10 (cutoff 510 eV) chose the structures. RPBE (510 eV) and PBEsol (510 eV) relaxed those again wherever they give a value, with no wider search. All are on r²SCAN+rVV10's lattice. In the DFT code each final energy had a search for lower electronic states with collinear spins, which doesn't try every magnetic order. There is no spin–orbit, zero-point or thermal term, and no vibrations were calculated. The free atom is in each method's lowest state, which needn't be the real atom's.", "search": "The learned potentials PET-MAD-S v1.6.0 and PET-OMat-S v1.0.0 (with D3) and a third one relaxed 370 random, grown and altered starts, and any that split or came within 4.3 Å of its periodic image was dropped. r²SCAN+rVV10 at 450 eV on a 2×2 k-mesh shifted off Γ began to relax 16 of their low structures, and went on with 6, of which 2 had the full settings. A potential also chose some of the relaxations' steps, but every structure here ends on DFT's own forces (at most 0.06 eV/Å, or 0.08 in the other relaxed methods).", "definitions": "A cluster is heaped if an atom sits on top of others, or stands over 1.2 Å above one and clearly further from the slab, so an upright one counts. Any other is called flat, and can be tilted, puckered or even three-dimensional. Either may be a saddle. One under which a bond of the slab has parted counts apart, as reacted. Reactions, alloying and defects weren't searched for. But for their difference, the energies are of the lower of flat and heaped, and a positive binding is a gain.", "known_errors": "This method missed our own marks against measurements. In r²SCAN+rVV10, dimers' binding on metals had a median error of 47% (0.09 eV; always guessing the measured median gives 34%), too strong in 6 of 14, with the right sign in 10 of 11 changes over 0.1 eV. Lone atoms' binding, nearly all on metals, had a median error of 26% (0.53 eV; always guessing the measured median gives 15%), too strong in 21 of 26, with the right sign in 48 of 62 changes over 0.1 eV. Whether the flat cluster of six is the lower gave the observed wetting in 50 of 59 pairs, and wrongly said 'wets' in 9 and 'does not wet' in 0, while guessing that metals alone are wetted gets 50. No nitride, silica or passivated face was among these. A search of twice the effort from another seed, on 25 random pairs of this sort, ended over 0.1 eV lower for 8 of 129 structures and as much higher for 1 (by at most 1.2 eV, or 11% of that one's binding against free atoms). It found 6 forms that the first hadn't, and missed 3. With a denser mesh (and a metal one layer thicker) or a wider sheet, the binding per atom of 12 clusters of four against free atoms moved by at most 0.09 eV (2%). Heaped less flat moved by at most 0.11 eV (10% of its mean size), but for one case whose new search missed the lowest heap, by 2.0 eV.", "doubts": ["Some of these results are doubtful; see the notes after them."], "energies_eV": {"heaped less flat, for the whole cluster (positive if flat is lower)": {"r²SCAN+rVV10": 1.28, "RPBE": 1.06, "PBEsol": 1.16}, "binding per atom, against lone adatoms": {"r²SCAN+rVV10": -0.21, "RPBE": 0.04, "PBEsol": -0.2}, "binding of the last atom, against a lone adatom": {"r²SCAN+rVV10": -0.15, "RPBE": 0.31, "PBEsol": 0.12}, "binding per atom, against free atoms": {"r²SCAN+rVV10": 3.28, "RPBE": 2.62, "PBEsol": 3.31}}, "agreement_on_the_sign": {"heaped less flat, for the whole cluster (positive if flat is lower)": "all 3 methods agree", "binding per atom, against lone adatoms": "too close to tell, as a value is within 0.04 eV of zero"}, "structures_in_r²SCAN+rVV10": {"surface_cell_ang": [[11.67, 0.0], [0.0, 11.67]], "flat": {"shape": "planar", "raised_atoms": 0, "distances_between_neighbours_ang": [2.83, 2.86, 2.87], "each_atom's_nearest_in_the_slab_ang": ["Zr 3.08, N 3.50", "Zr 3.10, Zr 3.13, N 3.25, N 3.43", "Zr 3.06, N 3.49"], "heights_over_the_clean_slab's_highest_atom_but_H_ang": [2.95, 2.72, 2.91], "largest_move_of_a_slab_atom_but_H_ang": 0.21, "bader_charge_e": -1.36, "atoms'_Hirshfeld_moments_muB": [0.0, 0.0, 0.0], "moment_of_the_cell_muB": 0.0, "work_function_eV": 3.93, "binding_within_the_cluster_lifted_off_and_frozen_eV": 5.03, "binding_of_that_frozen_cluster_to_the_slab_eV": 4.81, "distance_to_its_periodic_image_ang": 8.8, "atoms_from_its_middle_ang": ["Sb -1.49 -0.67 0.09", "Sb 1.34 -0.97 -0.14", "Sb 0.15 1.63 0.05"], "nearest_slab_atoms_ang": ["Zr -0.59 2.29 -2.84", "Zr -2.38 -0.40 -2.85", "Zr 0.29 -2.14 -2.81", "Zr 2.06 0.51 -2.80", "N 2.62 -1.78 -3.01", "N -0.15 0.06 -3.06"]}, "heaped": {"shape": "planar", "raised_atoms": 1, "distances_between_neighbours_ang": [2.75, 2.82, 2.98], "each_atom's_nearest_in_the_slab_ang": ["N 3.03, Zr 3.13, Zr 3.13, N 3.43", "Zr 3.11, Zr 3.11, N 3.11, N 3.43", "N 5.21"], "heights_over_the_clean_slab's_highest_atom_but_H_ang": [2.59, 2.65, 4.97], "largest_move_of_a_slab_atom_but_H_ang": 0.23, "bader_charge_e": -1.18, "atoms'_Hirshfeld_moments_muB": [0.0, 0.0, 0.8], "moment_of_the_cell_muB": 1.0, "work_function_eV": 3.65, "binding_within_the_cluster_lifted_off_and_frozen_eV": 5.09, "binding_of_that_frozen_cluster_to_the_slab_eV": 3.47, "distance_to_its_periodic_image_ang": 9.3, "atoms_from_its_middle_ang": ["Sb 1.21 -0.80 -0.81", "Sb -1.27 0.85 -0.75", "Sb 0.06 -0.05 1.57"], "nearest_slab_atoms_ang": ["N 0.28 -0.18 -3.64", "Zr -1.94 -0.64 -3.40", "Zr -0.15 2.05 -3.40", "N -2.43 1.62 -3.54", "Zr 0.74 -2.44 -3.44", "Zr 2.54 0.27 -3.44", "N 3.00 -2.00 -3.48"]}}, "lone_adatom": {"binding_against_the_free_atom_eV": {"r²SCAN+rVV10": 3.49, "RPBE": 2.58, "PBEsol": 3.51}, "in_r²SCAN+rVV10": {"each_atom's_nearest_in_the_slab_ang": ["N 2.18"], "heights_over_the_clean_slab's_highest_atom_but_H_ang": [2.0], "largest_move_of_a_slab_atom_but_H_ang": 0.18, "bader_charge_e": -0.51, "atoms'_Hirshfeld_moments_muB": [0.0], "moment_of_the_cell_muB": 0.0, "work_function_eV": 2.75}}, "free_atom's_unpaired_electrons": {"r²SCAN+rVV10": 3.0, "RPBE": 3.0, "PBEsol": 3.0}, "clean_slab_in_r²SCAN+rVV10": {"work_function_eV": 2.29}, "other_runs": "Those of the lone adatom, the clean slab and the other references are in this pair's record of two atoms, and each smaller cluster's in its own.", "notes_on_the_results": {"doubts": ["The program questioned the state or energy of the heaped cluster of 2 in r²SCAN+rVV10 (density_in_vacuum), the heaped cluster of 2 in RPBE (density_in_vacuum), the heaped cluster of 2 in PBEsol (density_in_vacuum), the heaped cluster in r²SCAN+rVV10 (density_in_vacuum), the heaped cluster in RPBE (density_in_vacuum) and the heaped cluster in PBEsol (density_in_vacuum)."]}, "run_times": ["relaxations with a learned potential, and not DFT, 4 runs (107 atoms): 1 to 13 s each on one shared H100.", "search for a cluster's structures on the learned potential PET-MAD-S v1.6.0 (107 atoms): 420 s on 8 vCPUs (AMD EPYC).", "search for a cluster's structures on the learned potential PET-OMat-S v1.0.0 (107 atoms): 299 s on 8 vCPUs (AMD EPYC).", "r²SCAN+rVV10 points of a first look at a cluster, in the DFT code, 5 runs (107 atoms): 92 to 148 s each on 8 vCPUs (AMD EPYC, Intel Xeon).", "r²SCAN+rVV10 points of a first look at a cluster (first steps chosen on PET-MAD-S v1.6.0, corrected to them), in the DFT code, 5 runs (107 atoms): 99 to 173 s each on 8 vCPUs (AMD EPYC, AMD EPYC 9755, Intel Xeon).", "r²SCAN+rVV10 points of a first look at a cluster (first steps chosen on PET-OMat-S v1.0.0, corrected to them), in the DFT code, 6 runs (107 atoms): 107 to 307 s each on 8 vCPUs (AMD EPYC, AMD EPYC 9755, Intel Xeon).", "r²SCAN+rVV10 points that relax a cluster (first steps chosen on PET-MAD-S v1.6.0, corrected to them), in the DFT code, 3 runs (107 atoms): 165 to 473 s each on 8 vCPUs (AMD EPYC).", "r²SCAN+rVV10 points that relax a cluster (first steps chosen on PET-OMat-S v1.0.0, corrected to them), in the DFT code (107 atoms): 194 s on 8 vCPUs (AMD EPYC).", "r²SCAN+rVV10 points that relax a cluster, with the search for lower states (first steps chosen on PET-OMat-S v1.0.0, corrected to them), in the DFT code (107 atoms): 925 s on 32 vCPUs (AMD EPYC).", "r²SCAN+rVV10 points that relax a cluster, with the search for lower states (first steps chosen on PET-MAD-S v1.6.0, corrected to them), in the DFT code (107 atoms): 1,406 s on 32 vCPUs (AMD EPYC).", "RPBE points that relax a cluster, with the search for lower states (first steps chosen on PET-OMat-S v1.0.0, corrected to them), in the DFT code (107 atoms): 343 s on 32 vCPUs (Intel Xeon).", "PBEsol points that relax a cluster, with the search for lower states (first steps chosen on PET-OMat-S v1.0.0, corrected to them), in the DFT code (107 atoms): 547 s on 32 vCPUs (Intel Xeon).", "r²SCAN+rVV10 single points of a cluster lifted off its slab, with the search for lower states, in the DFT code, 2 runs (3 atoms): 69 to 76 s each on 8 vCPUs (AMD EPYC 9755).", "RPBE points that relax a cluster, with the search for lower states (first steps chosen on PET-MAD-S v1.6.0, corrected to them), in the DFT code (107 atoms): 274 s on 32 vCPUs (AMD EPYC).", "PBEsol points that relax a cluster, with the search for lower states (first steps chosen on PET-MAD-S v1.6.0, corrected to them), in the DFT code (107 atoms): 303 s on 32 vCPUs (AMD EPYC)."]}